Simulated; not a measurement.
{"film": "amorphous In₂O₃", "defect": "an oxygen vacancy", "series": "Oxygen vacancies in amorphous In₂O₃, from site to site", "method": "Plane-wave PAW DFT in our DFT code, at the one k-point (¼, ¼, ¼) and at the film's own fixed lattice. r²SCAN found the structures, with the middle of a smooth cutoff at 330 eV in the searches and then at 540 eV. HSE06, DD-PBE0 and HISS are single points at those structures, at 510 eV. DD-PBE0 has 1/ε∞ = 0.243 of exact exchange, by the film's calculated ε∞, and HISS is a double range-separated hybrid. An even number of electrons was relaxed without spin, and then tested for a lower magnetic state in r²SCAN, but in the hybrids only at saddles with a narrow gap. \"HSE06, relaxed\" is no single point, but has each structure converged again in HSE06. At each charge DFT relaxed starting structures about the site, and for a full shell that stayed there a learned potential proposed more. The lowest form at the site was taken, which needn't be the lowest in the cell. Where hops were searched, it then settled, step by step, into any lower minimum that it reaches with its electrons kept, either over less than 0.2 eV or, if that minimum is no hop away, by a way no higher than its lowest hop. Values are for the settled form unless they say otherwise. A vacancy lies at that O site of the perfect film which is left over when all O are matched to those by the least movement, so it can move while trapped electrons stay on some of the same metals. An ionised one often settles at another site, and its main level then includes that move. Annealing, which wasn't done, would let an ionised one find lower sites and the glass close up further about it, and so raise its levels. A hop moves an O or H by over 1.5 Å to another site, or changes what an H is bonded to. It keeps any trapped electrons at every minimum and saddle on its way, and in r²SCAN has a barrier back of at least 0.15 eV. Its barrier is r²SCAN's highest saddle over the start, with no zero-point energy or correction for images. Where it has several, those within 0.1 eV of that one were tested too, and some lower ones, as where its prefactor is large. Its rate adds the waiting time over any of them that lengthens the wait by a quarter or more in some method. An untested one may still be the slowest. A rate is along that one way, and counts no time in any minimum but the start. A hop's end may fall further. A single hop may be undone, so these aren't the activation energies of diffusion. Climbing-image nudged elastic bands (NEBs) ran towards the likeliest neighbouring minima. A saddle was sought at each hump, and any that converged was relaxed down both sides, until saddles, or NEBs with no hump, joined the two ends, or a few rounds had run. The lowest hops found are given, with each sort of end in turn. Rates are from harmonic transition-state theory with quantum modes and no thermal expansion, times Skodje and Truhlar's tunnelling factor for a parabolic barrier. A prefactor is one saddle's rate divided by exp(−barrier/kT), so it includes the zero-point energy, which the barrier leaves out. Every method's rate has r²SCAN's prefactor, in which any other mode within 15 cm⁻¹ of zero counts as 15. The modes are the whole cell's, at the lower cutoff. Structures and charges are r²SCAN's. In, Ga and Zn count as bonded to O within 2.65, 2.35 and 2.5 Å, and to H within 2.45, 2.2 and 2.25. A bond to O is broken or made if it passes that by 0.15 Å on both sides. Coordinates are in Å from the O, the vacant site, the H or the middle of two H.", "film's_making": "The film is modelled by 7 cubic, periodic and stoichiometric cells of 180 atoms, with no surface and no hydrogen of their own. A learned potential cooled each from a melt, at 30 K/ps from 1,900 to 700 K, at no pressure. Most compositions were cooled more slowly, but those like this one then tend to crystallise. 5 more of this film's cells were dropped for beginning to crystallise. r²SCAN relaxed the cells to zero pressure, though a cube keeps a shear stress of about 1 GPa, and aged them: it put a vacancy (neutral, and +2) or a proton at each O, or a hydride beside each metal atom, relaxed, undid that and relaxed again, and kept any form that was over 0.04 eV lower with no O–O or metal–metal bond. A wider search can still find lower ones. A sputtered or ALD film isn't made so, and its structure may differ.", "known_errors": "At 34 sites r²SCAN's search was repeated with twice the effort and another seed. Of their 50 lowest barriers, 37 stayed within 0.05 eV. The rest moved by a median of 24%, and three several-fold, mostly as the defect began in another form. At the full cutoff and with opposite finite differences, 12 hops' r²SCAN prefactors moved by 0.08 of a decade (root mean square; 20%), but the harmonic approximation itself wasn't tested. Converged again in cells eight times as large, in r²SCAN at the lower cutoff, 61 barriers moved by 0.10 eV (root mean square; 12% of their mean), and most where the defect rearranges the film widely. Nine more had saddles whose filled level lay over r²SCAN's conduction edge or within 0.3 eV of it, and at least four of those ionised. Even with their electrons kept at the defect, the nine fell by 25% on average (17% in HSE06 at those structures), and two by over 75%. At the same structures, 31 r²SCAN barriers differed in VASP by 0.05 eV (root mean square; 6%). Against the RPA at the same structures, 36 barriers of defects with H were on average 12% lower in r²SCAN, and 7 to 8% in HSE06 and DD-PBE0, while HISS's scattered by 12%. For 24 of bare vacancies, the root mean square difference was 5% in HSE06 and DD-PBE0, 10% in r²SCAN and 14% in HISS. ", "lab_check": "We found no measured barrier or rate that is known to be this defect's, so these values are unchecked. Models of films' anneals and transistors' drift that were built on like calculations have missed their tests against measurements.", "cell": {"atoms": "In72 O108", "side_Å": 13.55, "film's_density_g/cm³": 6.77}, "site": "cell 2, site 161 (In4), an O that was chosen at random, apart from its cell's others", "charges": [{"charge": "+2", "start": {"vacant_O_site_in_the_perfect_film": {"its_metals_(and_how_many_O_each_has)": "In at 2.06 Å (4 O), In at 2.16 Å (6 O), In at 2.19 Å (6 O), In at 2.22 Å (5 O)", "Bader_charge_e": -1.29, "electron's_potential_energy_over_the_mean_at_O_eV": -0.5}}, "search": "11 relaxations at neighbouring places, 42 NEBs and 39 saddles", "hops": [{"hop": "the vacancy moves", "saddles_on_the_way": 1, "film's_change": {"furthest_move": "O by 1.75 Å", "move_over_0.5_Å": "3 O and 2 In", "bonds_broken": "3 In–O", "bonds_made": "4 In–O"}, "saddle": {"its_unstable_mode_moves_most": "O", "moving_O's_metals": "In at 2.03 Å (5 O), In at 2.03 Å (5 O)", "atoms_within_3.5_Å_of_the_moving_O_xyz": "O 0.00 0.00 0.00; In -1.25 -1.55 -0.38; In 1.78 0.25 0.95; In -0.92 1.98 1.79; O 0.99 2.39 1.18; O -2.54 -0.45 -1.68; O -0.14 -2.99 0.79; O 2.36 -1.98 0.89; O -2.67 1.72 0.78; In 1.34 0.57 -2.96; O -2.93 -1.43 0.96; O 3.28 1.09 -0.18", "imaginary_wavenumber_cm⁻¹": 141}, "end": {"metals_about_the_emptied_site": "In4"}, "end_over_the_start_eV": {"r²SCAN": -0.8, "HSE06": -0.86, "DD-PBE0": -0.86, "HISS": -0.95, "HSE06, relaxed": -0.87}, "barrier_eV": {"r²SCAN": 0.37, "HSE06": 0.36, "DD-PBE0": 0.37, "HISS": 0.42, "HSE06, relaxed": 0.34}, "barrier's_range_across_methods": {"eV": 0.08, "percent_of_their_mean": 22}, "zero-point_change_eV": -0.01, "rates": {"100 °C": {"prefactor_THz": 2.9, "log10_of_the_rate_per_second": {"r²SCAN": 7.5, "HSE06": 7.5, "DD-PBE0": 7.5, "HISS": 6.8, "HSE06, relaxed": 7.9}, "range_in_decades": 1.1}, "250 °C": {"prefactor_THz": 2.9, "log10_of_the_rate_per_second": {"r²SCAN": 8.9, "HSE06": 9.0, "DD-PBE0": 8.9, "HISS": 8.4, "HSE06, relaxed": 9.2}, "range_in_decades": 0.8}, "400 °C": {"prefactor_THz": 2.9, "log10_of_the_rate_per_second": {"r²SCAN": 9.7, "HSE06": 9.7, "DD-PBE0": 9.7, "HISS": 9.3, "HSE06, relaxed": 9.9}, "range_in_decades": 0.6}}}, {"hop": "the vacancy moves", "saddles_on_the_way": 2, "film's_change": {"furthest_move": "O by 2.73 Å", "move_over_0.5_Å": "7 O and 1 In", "bonds_broken": "9 In–O", "bonds_made": "10 In–O"}, "saddle": {"its_unstable_mode_moves_most": "O", "moving_O's_metals": "In at 2.05 Å (5 O), In at 2.11 Å (5 O), In at 2.12 Å (5 O)", "atoms_within_3.5_Å_of_the_moving_O_xyz": "O 0.00 0.00 0.00; In 1.79 -0.21 -0.97; In -0.04 2.11 0.10; In -0.35 -2.03 0.48; O 0.96 -2.27 -1.20; O 2.14 1.68 0.40; O -2.34 -1.45 0.29; O 1.01 0.91 -2.52; In -1.10 0.89 -2.54; O -1.92 2.10 -0.93; O -0.07 2.47 2.14; O -0.12 -2.22 2.51; O -2.62 1.10 1.97", "imaginary_wavenumber_cm⁻¹": 64}, "end": {"metals_about_the_emptied_site": "In3"}, "end_over_the_start_eV": {"r²SCAN": 0.02, "HSE06": -0.05, "DD-PBE0": -0.04, "HISS": -0.14, "HSE06, relaxed": -0.03}, "barrier_eV": {"r²SCAN": 0.68, "HSE06": 0.76, "DD-PBE0": 0.76, "HISS": 0.85, "HSE06, relaxed": 0.73}, "barrier's_range_across_methods": {"eV": 0.17, "percent_of_their_mean": 23}, "zero-point_change_eV": -0.04, "rates": {"100 °C": {"prefactor_THz": 61.0, "log10_of_the_rate_per_second": {"r²SCAN": 4.7, "HSE06": 3.5, "DD-PBE0": 3.5, "HISS": 2.3, "HSE06, relaxed": 3.9}, "range_in_decades": 2.4}, "250 °C": {"prefactor_THz": 54.0, "log10_of_the_rate_per_second": {"r²SCAN": 7.2, "HSE06": 6.4, "DD-PBE0": 6.4, "HISS": 5.6, "HSE06, relaxed": 6.7}, "range_in_decades": 1.7}, "400 °C": {"prefactor_THz": 52.0, "log10_of_the_rate_per_second": {"r²SCAN": 8.7, "HSE06": 8.0, "DD-PBE0": 8.0, "HISS": 7.4, "HSE06, relaxed": 8.2}, "range_in_decades": 1.3}}}, {"hop": "the vacancy moves", "saddles_on_the_way": 1, "film's_change": {"furthest_move": "O by 3.02 Å", "move_over_0.5_Å": "11 O and 6 In", "bonds_broken": "10 In–O", "bonds_made": "13 In–O"}, "saddle": {"its_unstable_mode_moves_most": "O", "moving_O's_metals": "In at 1.93 Å (3 O), In at 2.07 Å (5 O)", "atoms_within_3.5_Å_of_the_moving_O_xyz": "O 0.00 0.00 0.00; In -0.91 1.62 -0.52; In -0.39 -1.66 1.17; O -1.58 -2.27 -0.43; O 0.40 -0.72 2.91; O 1.27 2.23 1.66; In -0.43 -2.23 -2.09; O 1.61 -2.17 -1.77; In -0.18 1.44 2.93; O 2.87 -1.28 1.06; O -2.35 1.49 -2.01", "imaginary_wavenumber_cm⁻¹": 72}, "end": {"metals_about_the_emptied_site": "In3"}, "end_over_the_start_eV": {"r²SCAN": -1.46, "HSE06": -1.51, "DD-PBE0": -1.51, "HISS": -1.74, "HSE06, relaxed": -1.51}, "barrier_eV": {"r²SCAN": 0.99, "HSE06": 0.86, "DD-PBE0": 0.87, "HISS": 0.74, "HSE06, relaxed": 0.87}, "barrier's_range_across_methods": {"eV": 0.25, "percent_of_their_mean": 29}, "zero-point_change_eV": 0.04, "rates": {"100 °C": {"prefactor_THz": 2.3, "log10_of_the_rate_per_second": {"r²SCAN": -1.0, "HSE06": 0.8, "DD-PBE0": 0.6, "HISS": 2.4, "HSE06, relaxed": 0.6}, "range_in_decades": 3.3}, "250 °C": {"prefactor_THz": 2.9, "log10_of_the_rate_per_second": {"r²SCAN": 3.0, "HSE06": 4.2, "DD-PBE0": 4.1, "HISS": 5.4, "HSE06, relaxed": 4.0}, "range_in_decades": 2.4}, "400 °C": {"prefactor_THz": 3.3, "log10_of_the_rate_per_second": {"r²SCAN": 5.1, "HSE06": 6.1, "DD-PBE0": 6.0, "HISS": 7.0, "HSE06, relaxed": 6.0}, "range_in_decades": 1.9}}}]}, {"charge": "0", "start": {"vacant_O_site_in_the_perfect_film": {"its_metals_(and_how_many_O_each_has)": "In at 2.06 Å (4 O), In at 2.16 Å (6 O), In at 2.19 Å (6 O), In at 2.22 Å (5 O)", "Bader_charge_e": -1.29, "electron's_potential_energy_over_the_mean_at_O_eV": -0.5}, "trapped_electrons": {"of_the_highest_filled_level": "In with 3 O has 24% (and gains 0.75 e), In with 5 O has 7% (and gains 0.23 e)", "closest_of_those_metals": "In–In at 3.33 Å, against 3.97 in the perfect film"}}, "search": "12 relaxations at neighbouring places, 21 NEBs and 21 saddles", "ionising": "It can give electrons to the conduction band. In r²SCAN the lowest such way found has its top 0.51 eV over the start. That is only an upper bound, and has no rate, since the band lies well over its true edge at this k-point. That way is lower than any hop that was found at this charge, so in r²SCAN it would probably ionise first.", "hops": [{"hop": "the vacancy moves", "saddles_on_the_way": 2, "film's_change": {"furthest_move": "O by 2.90 Å", "move_over_0.5_Å": "3 O and 3 In", "bonds_broken": "6 In–O", "bonds_made": "5 In–O"}, "saddle": {"its_unstable_mode_moves_most": "O", "moving_O's_metals": "In at 2.01 Å (4 O), In at 2.09 Å (5 O), In at 2.35 Å (5 O)", "atoms_within_3.5_Å_of_the_moving_O_xyz": "O 0.00 0.00 0.00; In -0.17 1.98 -0.33; In -0.60 -1.27 1.54; In -0.52 -1.65 -1.59; O -1.83 -1.90 -0.03; O 1.55 -1.78 -1.41; In 2.55 1.03 -1.33; O -2.11 1.85 -1.47; O 2.73 -0.84 1.45; O 0.20 -0.23 3.24; O 0.98 2.53 1.87; O -0.96 -0.44 -3.20; O 0.84 -2.74 1.87; In 2.23 -2.63 0.31", "imaginary_wavenumber_cm⁻¹": 64}, "end": {"trapped_electrons": {"of_the_highest_filled_level": "In with 4 O has 23% (and gains 0.66 e), In with 4 O has 16% (and gains 0.43 e)", "closest_of_those_metals": "In–In at 2.99 Å, against 3.62 in the perfect film"}, "metals_about_the_emptied_site": "In3"}, "end_over_the_start_eV": {"r²SCAN": -0.99, "HSE06": -1.0, "DD-PBE0": -1.0, "HISS": -1.16, "HSE06, relaxed": -0.96}, "barrier_eV": {"r²SCAN": 1.11, "HSE06": 1.18, "DD-PBE0": 1.22, "HISS": 1.35, "HSE06, relaxed": 1.23}, "barrier's_range_across_methods": {"eV": 0.25, "percent_of_their_mean": 20}, "zero-point_change_eV": 0.01, "rates": {"100 °C": {"prefactor_THz": 0.87, "log10_of_the_rate_per_second": {"DD-PBE0": -4.6}}, "250 °C": {"prefactor_THz": 0.92, "log10_of_the_rate_per_second": {"DD-PBE0": 0.2}}, "400 °C": {"prefactor_THz": 0.94, "log10_of_the_rate_per_second": {"DD-PBE0": 2.8}}}, "notes": ["At the saddle, in r²SCAN, HSE06, HISS and relaxed HSE06, the highest filled level lies over the conduction edge or within 0.3 eV of it, so in a larger cell the band may take its electrons."]}], "notes": ["At the start, in r²SCAN, the highest filled level lies over the conduction edge or within 0.3 eV of it, so in a larger cell the band may take its electrons."]}], "note_on_the_runs": "A run of rough relaxations has up to four, with the time of all and the steps of the longest.", "run_times": ["rough r²SCAN relaxations of a search, in our DFT code, 6 runs (179 atoms): 334 to 543 s each on 8 vCPUs (AMD EPYC).", "rough r²SCAN bands, with their saddles and descents, in our DFT code, 63 runs (179 atoms): 163 to 2,629 s each on 8 vCPUs (AMD EPYC).", "r²SCAN saddle search and single point, in our DFT code, 5 runs (179 atoms): 412 to 663 s each on 8 vCPUs (AMD EPYC).", "single points in HSE06, DD-PBE0, HISS, with the search for lower states, in our DFT code, 8 runs (179 atoms): 37 to 119 s each on one H200.", "HSE06 saddle search and single point, in our DFT code, 4 runs (179 atoms): 38 to 43 s each on one H200.", "r²SCAN relaxation and single point, in our DFT code, 4 runs (179 atoms): 284 to 383 s each on 8 vCPUs (AMD EPYC).", "HSE06 relaxation and single point, in our DFT code, 4 runs (179 atoms): 22 to 29 s each on one H200.", "the whole cell's rough r²SCAN force constants, by finite differences, in our DFT code, 6 runs (179 atoms): 216 to 238 s each on one H200."]}